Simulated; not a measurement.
{"series": "Whole layers on fcc Co(111)", "what_changes": "the metal", "about": "These values are gathered from the members' own records, and the series may have further members that aren't given here. A pair of members is compared in the methods that have both. The methods disagree on it if two put it in opposite orders, each by more than any stated margin, and it's otherwise too close to tell if one is within that margin. Signs are counted likewise. A percentage is null where the mean size is within the margin. Agreement between methods doesn't show that they're right.", "quantities": [{"quantity": "layer 1's energy per atom over the bulk metal, in eV", "methods_and_checks": ["Slab DFT in our DFT code, on pseudomorphic layers in the face's smallest cell, whose stacking r²SCAN+rVV10 chose and each method relaxed (VASP's values are single points). A negative first layer wets. This method missed our own mark against measurements. In r²SCAN+rVV10 the first layer's sign gave the observed growth in 29 of 35 pairs, and wrongly said 'wets' in 1 and 'does not wet' in 5, while guessing that metals alone are wetted gets 29. Most of the latter misses are cobalt's. Real growth needn't be in equilibrium, and no nitride or carbide was among those pairs. On twelve of their own faces, metals' layers, which should be zero, were within 0.04 eV of it (about 1% of their cohesive energies). The smallest cell can hold a layer that isn't stable. "], "members": [{"member": "Cu", "r²SCAN+rVV10": -0.1, "PBEsol": -0.13, "rev-vdW-DF2": -0.13, "RPBE": -0.11}, {"member": "Fe", "note": "Its own record lists doubts.", "r²SCAN+rVV10": 0.12, "PBEsol": 0.22, "rev-vdW-DF2": 0.2, "RPBE": 0.19}, {"member": "Ni", "note": "Its own record lists doubts.", "r²SCAN+rVV10": -0.17, "PBEsol": -0.12, "rev-vdW-DF2": -0.12, "RPBE": -0.12}, {"member": "Ru", "r²SCAN+rVV10": 0.61, "PBEsol": 0.65, "rev-vdW-DF2": 0.65, "RPBE": 0.57}, {"member": "V", "note": "Its own record lists doubts.", "r²SCAN+rVV10": 0.46, "PBEsol": 0.37, "rev-vdW-DF2": 0.38, "RPBE": 0.46}], "agreement": {"margin": 0.04, "PBEsol against r²SCAN+rVV10": {"on_each_member's_sign": {"agree": 5, "disagree": 0}, "on_each_pair's_order": {"agree": 9, "disagree": 0, "too_close_to_tell": 1}, "mean_difference": 0.014, "mean_absolute_difference_as_percent_of_the_mean_size": 21.2, "mean_absolute_difference_in_changes_between_members_as_percent_of_their_mean_size": 21.7}, "rev-vdW-DF2 against r²SCAN+rVV10": {"on_each_member's_sign": {"agree": 5, "disagree": 0}, "on_each_pair's_order": {"agree": 9, "disagree": 0, "too_close_to_tell": 1}, "mean_difference": 0.012, "mean_absolute_difference_as_percent_of_the_mean_size": 19.2, "mean_absolute_difference_in_changes_between_members_as_percent_of_their_mean_size": 18.9}, "RPBE against r²SCAN+rVV10": {"on_each_member's_sign": {"agree": 5, "disagree": 0}, "on_each_pair's_order": {"agree": 9, "disagree": 0, "too_close_to_tell": 1}, "mean_difference": 0.014, "mean_absolute_difference_as_percent_of_the_mean_size": 11.6, "mean_absolute_difference_in_changes_between_members_as_percent_of_their_mean_size": 13.2}}}, {"quantity": "layer 2's energy per atom over the bulk metal, in eV", "methods_and_checks": ["Slab DFT in our DFT code, on pseudomorphic layers in the face's smallest cell, whose stacking r²SCAN+rVV10 chose and each method relaxed (VASP's values are single points). A negative first layer wets. This method missed our own mark against measurements. In r²SCAN+rVV10 the first layer's sign gave the observed growth in 29 of 35 pairs, and wrongly said 'wets' in 1 and 'does not wet' in 5, while guessing that metals alone are wetted gets 29. Most of the latter misses are cobalt's. Real growth needn't be in equilibrium, and no nitride or carbide was among those pairs. On twelve of their own faces, metals' layers, which should be zero, were within 0.04 eV of it (about 1% of their cohesive energies). The smallest cell can hold a layer that isn't stable. "], "members": [{"member": "Cu", "r²SCAN+rVV10": -0.05, "PBEsol": -0.01, "rev-vdW-DF2": -0.01, "RPBE": 0.0}, {"member": "Fe", "note": "Its own record lists doubts.", "r²SCAN+rVV10": 0.06, "PBEsol": 0.16, "rev-vdW-DF2": 0.12, "RPBE": 0.07}, {"member": "Ni", "note": "Its own record lists doubts.", "r²SCAN+rVV10": 0.09, "PBEsol": 0.02, "rev-vdW-DF2": 0.02, "RPBE": 0.03}, {"member": "Ru", "r²SCAN+rVV10": 0.63, "PBEsol": 0.69, "rev-vdW-DF2": 0.64, "RPBE": 0.48}, {"member": "V", "note": "Its own record lists doubts.", "r²SCAN+rVV10": 0.16, "PBEsol": 0.18, "rev-vdW-DF2": 0.16, "RPBE": 0.16}], "agreement": {"margin": 0.04, "PBEsol against r²SCAN+rVV10": {"on_each_member's_sign": {"agree": 3, "disagree": 0, "too_close_to_tell": 2}, "on_each_pair's_order": {"agree": 7, "disagree": 0, "too_close_to_tell": 3}, "mean_difference": 0.03, "mean_absolute_difference_as_percent_of_the_mean_size": 29.3, "mean_absolute_difference_in_changes_between_members_as_percent_of_their_mean_size": 26.0}, "rev-vdW-DF2 against r²SCAN+rVV10": {"on_each_member's_sign": {"agree": 3, "disagree": 0, "too_close_to_tell": 2}, "on_each_pair's_order": {"agree": 7, "disagree": 0, "too_close_to_tell": 3}, "mean_difference": 0.008, "mean_absolute_difference_as_percent_of_the_mean_size": 18.2, "mean_absolute_difference_in_changes_between_members_as_percent_of_their_mean_size": 20.5}, "RPBE against r²SCAN+rVV10": {"on_each_member's_sign": {"agree": 3, "disagree": 0, "too_close_to_tell": 2}, "on_each_pair's_order": {"agree": 8, "disagree": 0, "too_close_to_tell": 2}, "mean_difference": -0.03, "mean_absolute_difference_as_percent_of_the_mean_size": 27.3, "mean_absolute_difference_in_changes_between_members_as_percent_of_their_mean_size": 32.2}}}, {"quantity": "the first layer buried under the substrate's top one, over lying on it, in eV per atom", "methods_and_checks": ["Slab DFT in our DFT code, on pseudomorphic layers in the face's smallest cell, whose stacking r²SCAN+rVV10 chose and each method relaxed (VASP's values are single points). A negative first layer wets. This method missed our own mark against measurements. In r²SCAN+rVV10 the first layer's sign gave the observed growth in 29 of 35 pairs, and wrongly said 'wets' in 1 and 'does not wet' in 5, while guessing that metals alone are wetted gets 29. Most of the latter misses are cobalt's. Real growth needn't be in equilibrium, and no nitride or carbide was among those pairs. On twelve of their own faces, metals' layers, which should be zero, were within 0.04 eV of it (about 1% of their cohesive energies). The smallest cell can hold a layer that isn't stable. "], "members": [{"member": "Cu", "r²SCAN+rVV10": 0.41, "PBEsol": 0.45, "rev-vdW-DF2": 0.45, "RPBE": 0.43, "r²SCAN+rVV10 in VASP": 0.42}, {"member": "Fe", "note": "Its own record lists doubts.", "r²SCAN+rVV10": -0.11, "PBEsol": -0.05, "rev-vdW-DF2": -0.06, "RPBE": -0.07}, {"member": "Ni", "note": "Its own record lists doubts.", "r²SCAN+rVV10": 0.24, "PBEsol": 0.16, "rev-vdW-DF2": 0.16, "RPBE": 0.17}, {"member": "Ru", "r²SCAN+rVV10": 0.21, "PBEsol": 0.17, "rev-vdW-DF2": 0.13, "RPBE": 0.11}, {"member": "V", "note": "Its own record lists doubts.", "r²SCAN+rVV10": -0.19, "PBEsol": -0.35, "rev-vdW-DF2": -0.35, "RPBE": -0.31}], "agreement": {"margin": 0.04, "PBEsol against r²SCAN+rVV10": {"on_each_member's_sign": {"agree": 5, "disagree": 0}, "on_each_pair's_order": {"agree": 9, "disagree": 0, "too_close_to_tell": 1}, "mean_difference": -0.036, "mean_absolute_difference_as_percent_of_the_mean_size": 32.8, "mean_absolute_difference_in_changes_between_members_as_percent_of_their_mean_size": 36.1}, "rev-vdW-DF2 against r²SCAN+rVV10": {"on_each_member's_sign": {"agree": 5, "disagree": 0}, "on_each_pair's_order": {"agree": 9, "disagree": 0, "too_close_to_tell": 1}, "mean_difference": -0.046, "mean_absolute_difference_as_percent_of_the_mean_size": 35.3, "mean_absolute_difference_in_changes_between_members_as_percent_of_their_mean_size": 34.8}, "RPBE against r²SCAN+rVV10": {"on_each_member's_sign": {"agree": 5, "disagree": 0}, "on_each_pair's_order": {"agree": 9, "disagree": 0, "too_close_to_tell": 1}, "mean_difference": -0.046, "mean_absolute_difference_as_percent_of_the_mean_size": 30.2, "mean_absolute_difference_in_changes_between_members_as_percent_of_their_mean_size": 28.4}}}]}